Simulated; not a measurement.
{"formula": "Ba4Al3Sn", "space_group": "Pmm2", "property": "magnetic ground state among collinear orders", "method": {"name": "r²SCAN", "program": "dft", "known_error": "On metals with no moment on V to Ni or in an f shell in our tests, it told rightly whether a magnet has a net moment or is an antiferromagnet in 4 of 7, gave moments to 7 of 18 that have no magnetic order, and made weak magnets' moments several times too large. Its competing phases and elements may have used any of our builds. Put on one zero, their energies agreed within 0.13 meV per atom in nine of ten, but about one magnetic run in fifty ended in another state."}, "notes": ["The moments are spins alone, and a site's is that within a sphere whose radius is about 0.4 of its atom's shortest bond.", "A label such as Ba1 counts that element's sites, in the structure's order.", "The values with spin–orbit coupling rest on a further run, with no atom moved and the spins started along c. All the others leave it out.", "The polarisation is averaged over about 0.1 eV."], "caution": "Some of these results are doubtful; see the notes after them.", "values": {"magnetic_order": "ferromagnetic", "kind_of_order_is_decided_in_this_method": false, "net_moment_μB_per_formula_unit": 1.82, "magnetisation_T": 0.068, "site_moments_μB": {"Ba1": 0.07, "Ba2": 0.08, "Ba3": 0.1, "Ba4": 0.08, "Al1": 0.06, "Al2": 0.11, "Al3": 0.09}, "spin_polarisation_at_fermi_level_percent": 2, "with_spin_orbit": {"net_spin_moment_μB_per_formula_unit": 1.73}, "without_it_on_the_same_k_points": {"net_spin_moment_μB_per_formula_unit": 1.73}, "list_of_orders": [{"order": "parallel spins", "energy_meV_per_magnetic_atom": 0}, {"order": "weak moments", "energy_meV_per_magnetic_atom": 0.0}, {"order": "no moments", "energy_meV_per_magnetic_atom": 7.8}]}, "structure": {"cell": {"a": 4.638, "b": 5.233, "c": 12.805}, "sites": [["Ba", "1a", 0, 0, 0], ["Ba", "1b", 0, 0.5, 0.5035], ["Ba", "1c", 0.5, 0, 0.2822], ["Ba", "1d", 0.5, 0.5, 0.7835], ["Al", "1a", 0, 0, 0.6956], ["Al", "1b", 0, 0.5, 0.2052], ["Al", "1c", 0.5, 0, 0.5923], ["Sn", "1d", 0.5, 0.5, 0.0765]], "relaxed_in": "r²SCAN", "starting_structure": "a guess, made by putting other elements into a known structure and scaling its cell"}, "ground_state": {"method": "r²SCAN", "program": "dft", "energy_above_hull_meV_per_atom": 105}, "notes_on_the_results": {"notes": ["By their coarse meshes of k-points, the list's energies can be several meV off.", "The magnetic order is undecided, since the lowest states are too close to rank with confidence. One of them has a net moment of 0.5 μB per formula unit, and the values are for another. DFT often gives a metal weak moments that the real one lacks, so this one's may not be real.", "No state is clearly lower than this one, of those found from seven collinear starts. The list's distances and energies, per Ba or Al atom, are from rougher runs with fewer k-points, on the structure relaxed from parallel spins. With the two compared states relaxed and with the full k-points, the best other state, which has no moments, lies 7.4 meV per Ba or Al atom higher. One rougher run, whose opposed spins are slight within the atomic spheres, ended 0.8 meV per Ba or Al atom below parallel spins, and isn't counted among the other states. So parallel spins may lead by less or not at all."]}}